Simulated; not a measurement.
{"material": "R-3 CrGeTe₃(0001) on Fm-3m Cs₂PtCl₆(111)", "family": "junctions of semiconductors and insulators", "design": {"substrate": "Cs2PtCl6", "film": "CrGeTe3", "fit": 1}, "method": "One abrupt interface between two stoichiometric slabs in vacuum, at 0 K, with the film strained to the substrate. Indices are on the axes of each space group's standard setting. Each crystal was relaxed beforehand in r²SCAN+rVV10 in VASP. The learned potential PET-MAD ranked its faces and endings, and with D3 chose the arrangement, and but for magnetic metals and some other magnets set the film's thinning and inner displacements and each slab's far face, which DFT holds as they are. r²SCAN+rVV10 in our DFT code (PAW, 480 eV, dipole correction) relaxed up to 6 Å on each side of the interface, and the same atoms of each slab alone, for up to three pairs of endings. The values are those of the pair with the highest work of separation less the cost of its two cuts, which is the potential's less what the bare slabs gain in DFT. Band edges are those of the unstrained bulk crystals in HSE06, plus any spin–orbit shift, lined up by the atoms' potentials in each slab's middle, and followed to the interface along any field there. The spin–orbit shifts of CrGeTe₃ are HSE06's own, on that build. They're how far the whole zone's edges move, against the mean potential, when the coupling is turned on. The spin–orbit shifts of Cs₂PtCl₆ are from r²SCAN in VASP.", "check_against_measurements": {"summary": "The valence offsets were compared with published measurements on 103 pairs, whatever face was measured, and the conduction offsets on 40, many of them derived from measured gaps. They were 0.91 and 0.93 eV off (root mean square). Half of the valence offsets were within 0.38 eV, but 19 missed by over 1 eV, and the worst by 3.9 eV. Sorted afterwards, those with a face that is said to be made neutral by a partly filled plane, or with a warning of a field, did no better than predicting no change, and those with a gap of over 6 eV were about 1.2 eV off. The work and the dipole are unchecked. About a fifth of the library was added after this comparison: most of its magnets, ordered alloys and semimetals, every crystal of over 24 atoms, and those with Pr, Nd or a noble gas.", "properties": {"valence offset": {"bar": "missed, with a mean error in a change of 0.92 eV, against a bar of 0.35 and 1.76 for predicting no change", "least_change_taken_as_resolved": "0.95 eV"}, "conduction offset": {"bar": "missed, with a mean error in a change of 0.70 eV, against a bar of 0.35 and 1.42 for predicting no change", "least_change_taken_as_resolved": "0.95 eV"}}}, "known_limit": "Our DFT code often warns that a k-mesh, which is shifted off Γ, lacks the crystal's symmetry. For 107 bulk crystals with that warning, the HSE06 gaps were within 0.1 eV of VASP's. Its effect on the slabs is untested.", "warnings": ["HSE06 can miss a magnet's gap by over 1 eV. It makes those of iron(III)'s and chromium(III)'s oxides too wide, and those of manganese(II)'s compounds too narrow.", "Nothing tests how far the two crystals would react in time, or whether this interface could be grown. Other faces, endings or oxygen contents can give very different values."], "caution": "Some of these results are doubtful; see the notes after them.", "substrate": {"formula": "Cs2PtCl6", "space_group": "Fm-3m", "lattice_lengths_A": [10.153, 10.153, 10.153], "face": "(111)", "cells_in_the_ending": 1, "outer_planes_before_relaxing": "CsCl₃, Pt at 1.5 Å, CsCl₃ at 2.8 Å", "on_the_relaxed_bare_face": "each element's outermost atom lies at a depth of 0.0 Å for Cs, 0.0 Å for Cl and 1.4 Å for Pt", "hse06_gap_eV": 3.15, "r2scan_rvv10_gap_without_spin_orbit_coupling_eV": 2.18, "spin_orbit_coupling_included": true, "bare_ionisation_energy_eV": 7.27, "bare_electron_affinity_eV": 4.12}, "film": {"formula": "CrGeTe3", "space_group": "R-3", "lattice_lengths_A": [6.875, 6.875, 20.793], "face": "(0001)", "cells_in_the_ending": 1, "outer_planes_before_relaxing": "Te₃, Ge at 0.5 Å, Cr₂ at 1.7 Å, Ge at 2.9 Å", "on_the_relaxed_bare_face": "each element's outermost atom lies at a depth of 0.0 Å for Te, 0.5 Å for Ge and 1.6 Å for Cr", "note": "The lattice lengths are the unstrained crystal's, and the bare levels the strained film's.", "hse06_gap_eV": 0.55, "r2scan_rvv10_gap_without_spin_orbit_coupling_eV": 0.65, "spin_orbit_coupling_included": true, "bare_ionisation_energy_eV": 5.25, "bare_electron_affinity_eV": 4.69}, "fit": "1 cell of CrGeTe₃(0001) on 1 of Cs₂PtCl₆(111), with [11-20] along [10-1], in 44.6 Å² and 76 atoms; the film is strained by +4.4% and +4.4% in the plane and −4.9% along its normal", "values": {"valence_offset_eV": 2.32, "conduction_offset_eV": -0.28, "work_of_separation_J_per_m2": 0.2, "shortest_distance_across_A": 3.77, "interface_dipole_eV": 0.29, "alignment": "straddling (type I), with the lower conduction edge in CrGeTe₃ and the higher valence edge in CrGeTe₃"}, "standard_errors": {}, "definitions": {"valence_offset_eV": "The film's valence edge less the substrate's.", "conduction_offset_eV": "The film's conduction edge less the substrate's.", "work_of_separation_J_per_m2": "The energy to part the interface into two relaxed slabs, with the film still strained.", "shortest_distance_across_A": "The shortest distance between an atom of the substrate and one of the film.", "interface_dipole_eV": "How far joining raises the film's levels against the substrate's, from where a common vacuum level puts them."}, "search": ["the learned potential PET-MAD, with D3's dispersion, relaxed 32 placings, and has a work of separation of 0.20 J/m² for this one", "Cs₂PtCl₆ ends, before relaxing and in one cell of its face, in CsCl₃, Pt at 1.5 Å, CsCl₃ at 2.8 Å", "CrGeTe₃ ends, before relaxing and in one cell of its face, in Te₃, Ge at 0.5 Å, Cr₂ at 1.7 Å, Ge at 2.9 Å", "the potential has no spin, and was given Al in place of Cr", "in the search, magnetic CrGeTe₃ kept its bulk's structure throughout"], "other_endings": [], "bonding": "shortest distance across 3.77 Å (Te–Cs, the film's atom first); contacts within 1.17 times their covalent radii and 0.7 Å of both atoms' shortest: Te–Cs 2.2 per nm² at 3.77 Å", "magnetism": ["bulk CrGeTe₃ is ferromagnetic, with 3.3 µB on Cr and 3.0 µB for each formula unit, which came lowest from 8 collinear starts in VASP's r²SCAN before it was relaxed, though another nearly ties with it; longer and non-collinear orders weren't tried, and the real crystal's may differ", "in our DFT code's spheres, which differ from VASP's, its magnetic atoms nearest the interface have 3.3 µB on Cr, against 3.3 µB on Cr at the bare face; inside the slab they have 3.3 µB on Cr", "CrGeTe₃'s spin–orbit shifts are for one arbitrary direction of its spins", "with spins started as in the bulk, the joined cell has 24.0 µB, and its parts 24.0"], "moments_of_the_structures_atoms_bohr_magnetons": [-0.0, 0.0, -0.0, -0.0, 0.0, 0.0, -0.0, -0.0, 0.0, 0.0, 0.0, 0.0, 0.0, 0.0, 0.0, 0.0, 0.0, -0.0, -0.0, 0.0, 0.0, 0.0, 0.0, -0.0, 0.0, -0.0, -0.0, -0.0, -0.0, -0.0, -0.0, -0.0, -0.0, -0.0, -0.0, -0.0, -0.12, -0.12, -0.12, 0.04, 3.26, 3.26, 0.04, -0.12, -0.12, -0.12, -0.12, -0.12, -0.12, 0.04, 3.26, 3.26, 0.04, -0.12, -0.12, -0.12, -0.12, -0.12, -0.12, 0.04, 3.26, 3.26, 0.04, -0.12, -0.12, -0.12, -0.12, -0.12, -0.12, 0.04, 3.29, 3.3, 0.04, -0.11, -0.11, -0.12], "structure": {"cell_A": [[7.179, 0.0, 0.0], [-3.59, 6.217, 0.0], [0.0, 0.0, 60.48]], "symbols": "Cs Cl Cl Cl Pt Cl Cl Cl Cs Cs Cl Cl Cl Pt Cl Cl Cl Cs Cs Cl Cl Cl Pt Cl Cl Cl Cs Cs Cl Cl Cl Pt Cl Cl Cl Cs Te Te Te Ge Cr Cr Ge Te Te Te Te Te Te Ge Cr Cr Ge Te Te Te Te Te Te Ge Cr Cr Ge Te Te Te Te Te Te Ge Cr Cr Ge Te Te Te", "substrate_atoms": 36, "positions_from_the_learned_potential_A": [[0.0, 4.14, 6.73], [5.53, 0.96, 6.79], [3.59, 4.31, 6.79], [1.66, 0.96, 6.79], [0.0, 0.0, 8.14], [-1.94, 5.27, 9.5], [0.0, 1.91, 9.5], [1.94, 5.26, 9.49], [3.6, 2.08, 9.64], [0.0, 0.0, 12.57], [1.94, 3.03, 12.69], [3.59, 0.16, 12.69], [5.24, 3.03, 12.69], [3.59, 2.07, 14.04], [5.24, 1.12, 15.39], [3.59, 3.98, 15.39], [1.94, 1.12, 15.39], [0.0, 4.14, 15.51], [3.59, 2.07, 18.44], [-1.65, 5.1, 18.55], [0.0, 2.24, 18.55], [1.65, 5.1, 18.55], [0.0, 4.14, 19.9], [1.65, 3.19, 21.25], [-0.0, 6.05, 21.25], [-1.65, 3.19, 21.25], [0.0, 0.0, 21.37], [0.0, 4.13, 24.3], [5.54, 0.93, 24.46], [3.59, 4.31, 24.44], [1.64, 0.93, 24.46], [3.59, 6.19, 25.84], [-1.93, 5.22, 27.18], [0.0, 1.86, 27.22], [1.93, 5.23, 27.18], [3.58, 2.07, 27.03], [-0.94, 5.85, 53.75], [2.29, 3.53, 53.75], [6.28, 1.27, 53.75], [4.94, 3.55, 53.24], [1.35, 5.62, 52.13], [1.35, 1.48, 52.09], [4.94, 3.55, 50.98], [3.63, 1.25, 50.47], [0.41, 3.57, 50.47], [3.6, 5.83, 50.47], [-0.94, 1.71, 47.16], [-1.3, 5.6, 47.16], [2.69, 3.34, 47.16], [1.35, 5.62, 46.65], [1.35, 1.48, 45.54], [4.94, 3.55, 45.5], [1.35, 5.62, 44.38], [0.04, 3.32, 43.88], [-3.18, 5.64, 43.88], [3.6, 1.69, 43.88], [2.65, 3.78, 40.57], [5.88, 1.46, 40.57], [-0.9, 5.41, 40.57], [1.35, 1.48, 40.06], [4.94, 3.55, 38.94], [1.35, 5.62, 38.9], [1.35, 1.48, 37.79], [3.63, 5.39, 37.28], [4.0, 1.5, 37.28], [0.01, 3.76, 37.28], [-0.94, 5.85, 33.97], [2.29, 3.53, 33.97], [6.28, 1.27, 33.97], [4.94, 3.55, 33.46], [1.35, 5.62, 32.35], [1.35, 1.48, 32.31], [4.94, 3.55, 31.2], [3.63, 1.25, 30.69], [0.41, 3.57, 30.69], [3.6, 5.83, 30.69]], "relaxed_positions_A": [[0.0, 4.14, 6.73], [5.53, 0.96, 6.79], [3.59, 4.31, 6.79], [1.66, 0.96, 6.79], [0.0, 0.0, 8.14], [-1.94, 5.27, 9.5], [0.0, 1.91, 9.5], [1.94, 5.26, 9.49], [3.6, 2.08, 9.64], [0.0, 0.0, 12.57], [1.94, 3.03, 12.69], [3.59, 0.16, 12.69], [5.24, 3.03, 12.69], [3.59, 2.07, 14.04], [5.24, 1.12, 15.39], [3.59, 3.98, 15.39], [1.94, 1.12, 15.39], [0.0, 4.14, 15.51], [3.59, 2.07, 18.44], [-1.65, 5.1, 18.55], [0.0, 2.24, 18.55], [1.65, 5.1, 18.55], [0.0, 4.14, 19.9], [1.65, 3.19, 21.25], [0.0, 6.05, 21.25], [-1.65, 3.19, 21.25], [0.0, 0.0, 21.37], [-0.0, 4.12, 24.32], [5.53, 0.93, 24.45], [3.59, 4.3, 24.42], [1.64, 0.93, 24.44], [3.59, 6.19, 25.81], [-1.93, 5.23, 27.15], [-0.0, 1.86, 27.19], [1.93, 5.23, 27.15], [3.57, 2.07, 27.04], [-0.93, 5.85, 53.78], [2.29, 3.53, 53.78], [6.28, 1.27, 53.78], [4.94, 3.55, 53.28], [1.35, 5.62, 52.16], [1.35, 1.48, 52.12], [4.94, 3.55, 51.01], [3.63, 1.25, 50.5], [0.41, 3.57, 50.5], [3.6, 5.83, 50.5], [-0.93, 1.71, 47.19], [-1.3, 5.6, 47.19], [2.69, 3.34, 47.19], [1.35, 5.62, 46.68], [1.35, 1.48, 45.57], [4.94, 3.55, 45.53], [1.35, 5.62, 44.41], [0.04, 3.32, 43.91], [-3.18, 5.64, 43.91], [3.6, 1.69, 43.91], [2.66, 3.78, 40.6], [5.88, 1.46, 40.6], [-0.9, 5.41, 40.6], [1.35, 1.48, 40.09], [4.94, 3.55, 38.98], [1.35, 5.62, 38.93], [1.35, 1.48, 37.82], [3.63, 5.39, 37.31], [4.0, 1.5, 37.31], [0.01, 3.76, 37.31], [-0.96, 5.81, 33.98], [2.34, 3.53, 33.98], [6.26, 1.31, 33.98], [4.94, 3.55, 33.51], [1.36, 5.61, 32.35], [1.34, 1.48, 32.32], [4.95, 3.57, 31.13], [3.65, 1.28, 30.72], [0.37, 3.57, 30.66], [3.62, 5.81, 30.67]], "largest_force_eV_per_A": 0.036}, "notes_on_the_results": {"warnings": ["Alone, the slab of CrGeTe₃ has states deep in its gap, as a face that isn't fully reconstructed does. Its bare levels, the dipole and the work may therefore be far from a real surface's, and so may the line-up where the crystals hardly bond.", "The joined cell has next to no gap in r²SCAN, so the offsets depend on how the states there are filled.", "The comparison with measurements had no search of the whole zone, and took every spin–orbit shift from r²SCAN, so it doesn't test how the edges of CrGeTe₃ are found here."]}, "run_times": ["structure search with the learned potential PET-MAD and D3 (76 atoms): 147 s on 16 vCPUs (AMD EPYC).", "r²SCAN+rVV10 potentials and edges of a bulk crystal in our DFT code, 2 runs (9 to 10 atoms): 8 to 16 s each on 16 vCPUs (AMD EPYC).", "HSE06 band edges of a bulk crystal in our DFT code, 2 runs (9 to 10 atoms): 10 to 57 s each on 16 vCPUs (AMD EPYC, Intel Xeon).", "r²SCAN+rVV10 relaxation of a slab in our DFT code, 3 runs (36 to 76 atoms): 90 to 954 s each on 16 vCPUs (Intel Xeon).", "r²SCAN+rVV10 single point of a slab in our DFT code, 3 runs (36 to 76 atoms): 41 to 393 s each on 16 vCPUs (Intel Xeon).", "HSE06 band edges of Cs₂PtCl₆, at listed points and over the zone, in our DFT code (9 atoms): 18 s on 16 vCPUs (AMD EPYC).", "HSE06 band edges of CrGeTe₃, at listed points and over the zone, in our DFT code (10 atoms): 70 s on 16 vCPUs (AMD EPYC).", "HSE06 band edges of CrGeTe₃ over the zone, without and with spin–orbit coupling, each started from r²SCAN, in our DFT code (10 atoms): 4,321 s on 16 vCPUs (Intel Xeon)."]}